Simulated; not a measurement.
{"formula": "BaLa2Ni9", "space_group": "R-3m", "property": "magnetic ground state among collinear orders", "method": {"name": "r²SCAN", "program": "dft", "known_error": "On metals of V to Ni other than oxides and halides in our tests, it told rightly whether a magnet has a net moment or is an antiferromagnet in 82 of 96, made strong magnets' net moments 14% too large on average, and gave moments to 13 of 22 that have no magnetic order. Its competing phases and elements may have used any of our builds. Put on one zero, their energies agreed within 0.13 meV per atom in nine of ten, but about one magnetic run in fifty ended in another state."}, "notes": ["The moments are spins alone, and a site's is that within a sphere whose radius is about 0.4 of its atom's shortest bond.", "A label such as Ni1 counts that element's sites, in the structure's order.", "Moments that are too large can reverse the polarisation's sign, as they do in iron.", "In our tests r²SCAN made most magnetic metals' net moments too large, a few by over half. A weak moment can be several times too large, and even a large one may not be real."], "caution": "Some of these results are doubtful; see the notes after them.", "values": {"magnetic_order": "ferromagnetic", "kind_of_order_is_decided_in_this_method": false, "net_moment_μB_per_formula_unit": 1.55, "magnetisation_T": 0.098, "site_moments_μB": {"Ba": -0.03, "La": -0.06, "Ni1": 0.08, "Ni2": 0.4, "Ni3": 0.22}, "spin_polarisation_at_fermi_level_percent": -33, "list_of_orders": [{"order": "parallel spins", "energy_meV_per_magnetic_atom": 0}, {"order": "spins opposed in none of the Ni2–Ni2 pairs at 2.95 Å and all of the Ni3–Ni3 pairs at 4.44 Å", "energy_meV_per_magnetic_atom": 1.0}, {"order": "spins opposed in 2/3 of the Ni2–Ni2 pairs at 2.95 Å (0.2 μB on only 1/4 of the Ni)", "energy_meV_per_magnetic_atom": 9.8}]}, "structure": {"cell": {"a": 5.104, "c": 24.54}, "sites": [["Ba", "3a", 0, 0, 0], ["La", "6c", 0, 0, 0.1371], ["Ni", "3b", 0, 0, 0.5], ["Ni", "6c", 0, 0, 0.3317], ["Ni", "18h", 0.1674, 0.8326, 0.2521]], "relaxed_in": "r²SCAN", "starting_structure": "a guess, made by putting other elements into a known structure and scaling its cell"}, "ground_state": {"method": "r²SCAN", "program": "dft", "energy_above_hull_meV_per_atom": 121}, "notes_on_the_results": {"notes": ["By their coarse meshes of k-points, the list's energies can be several meV off.", "The polarisation is averaged over about 0.1 eV, and is negative since it favours the minority spin.", "The magnetic order is undecided, since the lowest states are too close to rank with confidence. One of them has opposed spins and no net moment, and the values are for another. DFT often gives a metal weak moments that the real one lacks, so this one's may not be real.", "This is the lowest state found from 34 collinear starts. The list's distances and energies, per magnetic atom, are from rougher runs with fewer k-points, on the structure relaxed from parallel spins. With the full k-points, and relaxed only where that promised a gain, the best other state lies 1.0 meV per magnetic atom higher. The list leaves out further states, from +10.2 up. The atoms that count as magnetic here are 8/9 of the Ni."]}}